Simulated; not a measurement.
{"subject": "How a conductor's surface scatters electrons", "conductor": "MoSi2 (C11b)", "axes_of_its_indices_A_and_degrees": [3.202, 3.202, 7.818, 90.0, 90.0, 90.0], "face": "MoSi2(110)", "its_state": "one adsorbed N in the cell", "cell's_area_A2": 141.6, "method": "Reflections of Bloch states by plane-wave PAW DFT, on structures relaxed in r²SCAN.", "no_result": {"r²SCAN": "The cell is too narrow for this Fermi surface, as uniform scattering among the states that it can join would lose only 0.42 of the drift.", "PBEsol": "The cell is too narrow for this Fermi surface, as uniform scattering among the states that it can join would lose only 0.47 of the drift.", "LAK": "The cell is too narrow for this Fermi surface, as uniform scattering among the states that it can join would lose only 0.39 of the drift."}, "our_tests": "Wider cells didn't settle this. In r²SCAN, in six cells of MoSi2(110) with 1.5 to 3.1 times the usual area, uniform scattering would still lose only 0.46 to 0.76 of the drift. One adsorbed O's cross-section scattered between 23 and 51 Å² in them, each with a mesh's error of 16 to 31%, against 9 Å² in the usual cell.", "run_times": ["r²SCAN relaxation of a face in the DFT code, 2 runs (120 to 121 atoms): 10 to 15 s each on one H200.", "r²SCAN Fermi surface of the perfect crystal (3 atoms): 7 s on 16 vCPUs (AMD EPYC).", "PBEsol Fermi surface of the perfect crystal (3 atoms): 6 s on 16 vCPUs (AMD EPYC).", "relaxations with a learned potential, and not DFT (121 atoms): 4 s on one shared H100.", "r²SCAN reflections at a slab's faces in the DFT code (265 atoms): 519 s on one H200.", "PBEsol reflections at a slab's faces in the DFT code (265 atoms): 532 s on one H200.", "LAK Fermi surface of the perfect crystal (3 atoms): 10 s on 16 vCPUs (AMD EPYC).", "LAK reflections at a slab's faces in the DFT code (265 atoms): 542 s on one H200."]}